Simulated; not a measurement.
{"material": "Fm-3m GeTe(100) on Pnnm In₄Se₃(010)", "family": "junctions of semiconductors and insulators", "design": {"substrate": "In4Se3", "film": "GeTe Fm-3m", "fit": 1}, "method": "One abrupt interface between two stoichiometric slabs in vacuum, at 0 K, with the film strained to the substrate. Indices are on the axes of each space group's standard setting. Each crystal was relaxed beforehand in r²SCAN+rVV10 in VASP. The learned potential PET-MAD ranked its faces and endings, and with D3 chose the arrangement, and but for magnetic metals and some other magnets set the film's thinning and inner displacements and each slab's far face, which DFT holds as they are. r²SCAN+rVV10 in our DFT code (PAW, 480 eV, dipole correction) relaxed up to 6 Å on each side of the interface, and the same atoms of each slab alone, for up to three pairs of endings. The values are those of the pair with the highest work of separation less the cost of its two cuts, which is the potential's less what the bare slabs gain in DFT. Band edges are those of the unstrained bulk crystals in HSE06, plus any spin–orbit shift from r²SCAN in VASP, lined up by the atoms' potentials in each slab's middle, and followed to the interface along any field there.", "check_against_measurements": {"summary": "The valence offsets were compared with published measurements on 103 pairs, whatever face was measured, and the conduction offsets on 40, many of them derived from measured gaps. They were 0.91 and 0.93 eV off (root mean square). Half of the valence offsets were within 0.38 eV, but 19 missed by over 1 eV, and the worst by 3.9 eV. Sorted afterwards, those with a face that is said to be made neutral by a partly filled plane, or with a warning of a field, did no better than predicting no change, and those with a gap of over 6 eV were about 1.2 eV off. The work and the dipole are unchecked. About a fifth of the library was added after this comparison: most of its magnets, ordered alloys and semimetals, every crystal of over 24 atoms, and those with Pr, Nd or a noble gas.", "properties": {"valence offset": {"bar": "missed, with a mean error in a change of 0.92 eV, against a bar of 0.35 and 1.76 for predicting no change", "least_change_taken_as_resolved": "0.95 eV"}, "conduction offset": {"bar": "missed, with a mean error in a change of 0.70 eV, against a bar of 0.35 and 1.42 for predicting no change", "least_change_taken_as_resolved": "0.95 eV"}}}, "known_limit": "Our DFT code often warns that a k-mesh, which is shifted off Γ, lacks the crystal's symmetry. For 107 bulk crystals with that warning, the HSE06 gaps were within 0.1 eV of VASP's. Its effect on the slabs is untested.", "warnings": ["Spin–orbit coupling may close or invert GeTe's gap, which these edges don't allow for, so they may be out by a few tenths of an eV.", "Only those faces of In₄Se₃ that have small cells were tried, so it may have one of lower energy.", "Nothing tests how far the two crystals would react in time, or whether this interface could be grown. Other faces, endings or oxygen contents can give very different values."], "caution": "Some of these results are doubtful; see the notes after them.", "substrate": {"formula": "In4Se3", "space_group": "Pnnm", "lattice_lengths_A": [12.372, 15.444, 4.085], "face": "(010)", "cells_in_the_ending": 1, "outer_planes_before_relaxing": "InSe, In at 1.7 Å, Se at 2.6 Å", "on_the_relaxed_bare_face": "each element's outermost atom lies at a depth of 0.0 Å for Se and 0.4 Å for In", "hse06_gap_eV": 0.62, "r2scan_rvv10_gap_without_spin_orbit_coupling_eV": 0.45, "spin_orbit_coupling_included": true, "bare_ionisation_energy_eV": 4.86, "bare_electron_affinity_eV": 4.24}, "film": {"formula": "GeTe", "space_group": "Fm-3m", "lattice_lengths_A": [5.945, 5.945, 5.945], "face": "(100)", "cells_in_the_ending": 1, "outer_planes_before_relaxing": "GeTe, GeTe at 3.0 Å", "on_the_relaxed_bare_face": "each element's outermost atom lies at a depth of 0.0 Å for Te and 0.3 Å for Ge", "note": "The lattice lengths are the unstrained crystal's, and the bare levels the strained film's.", "hse06_gap_eV": 0.28, "r2scan_rvv10_gap_without_spin_orbit_coupling_eV": 0.12, "spin_orbit_coupling_included": true, "bare_ionisation_energy_eV": 4.22, "bare_electron_affinity_eV": 3.94}, "fit": "3 cells of GeTe(100) on 1 of In₄Se₃(010), with [011] along [001], in 50.5 Å² and 90 atoms; the film is strained by −1.9% and −2.8% in the plane and +0.1% along its normal", "values": {"valence_offset_eV": 0.58, "conduction_offset_eV": 0.24, "work_of_separation_J_per_m2": 0.34, "shortest_distance_across_A": 2.86, "interface_dipole_eV": -0.05, "alignment": "staggered (type II), with the lower conduction edge in In₄Se₃ and the higher valence edge in GeTe"}, "standard_errors": {"valence_offset_eV": 0.2, "conduction_offset_eV": 0.2, "interface_dipole_eV": 0.2}, "definitions": {"valence_offset_eV": "The film's valence edge less the substrate's.", "conduction_offset_eV": "The film's conduction edge less the substrate's.", "work_of_separation_J_per_m2": "The energy to part the interface into two relaxed slabs, with the film still strained.", "shortest_distance_across_A": "The shortest distance between an atom of the substrate and one of the film.", "interface_dipole_eV": "How far joining raises the film's levels against the substrate's, from where a common vacuum level puts them.", "standard_errors": "Rough allowances for tied endings, a field in a slab, charge in r²SCAN's bands or a semimetal's gap on the k-mesh. They aren't statistical, and leave out the method's own error."}, "search": ["the learned potential PET-MAD, with D3's dispersion, relaxed 32 placings, and has a work of separation of 0.34 J/m² for this one", "In₄Se₃ ends, before relaxing and in one cell of its face, in InSe, In at 1.7 Å, Se at 2.6 Å", "GeTe ends, before relaxing and in one cell of its face, in GeTe, GeTe at 3.0 Å"], "other_endings": [], "bonding": "shortest distance across 2.86 Å (Ge–Se, the film's atom first); contacts within 1.17 times their covalent radii and 0.7 Å of both atoms' shortest: Ge–In 2.0 per nm² at 3.04 Å", "structure": {"cell_A": [[4.085, 0.0, 0.0], [0.0, 12.372, 0.0], [0.0, 0.0, 64.0]], "symbols": "In Se In Se In In Se Se In In Se In Se In In Se In Se In In Se Se In In Se In Se In In Se In Se In In Se Se In In Se In Se In Ge Te Ge Te Ge Te Ge Te Ge Te Ge Te Ge Te Ge Te Ge Te Ge Te Ge Te Ge Te Ge Te Ge Te Ge Te Ge Te Ge Te Ge Te Ge Te Ge Te Ge Te Ge Te Ge Te Ge Te", "substrate_atoms": 42, "positions_from_the_learned_potential_A": [[4.08, 11.02, 7.96], [4.08, 8.15, 7.6], [2.04, 7.89, 9.22], [2.04, 10.44, 10.27], [2.05, 6.51, 11.64], [4.08, 10.43, 12.1], [2.05, 1.74, 12.12], [0.01, 7.88, 12.88], [2.04, 4.15, 13.17], [0.01, 0.52, 13.42], [0.0, 4.32, 14.92], [2.04, 7.49, 15.28], [2.04, 10.44, 15.29], [0.0, 1.78, 15.89], [0.0, 10.59, 16.96], [2.04, 1.93, 17.56], [2.04, 4.88, 17.56], [0.0, 8.05, 17.92], [0.0, 12.06, 19.31], [2.04, 8.18, 19.68], [0.0, 4.46, 19.95], [2.04, 10.65, 20.62], [0.0, 1.99, 20.89], [2.04, 5.87, 21.25], [2.04, 1.87, 22.65], [0.0, 11.07, 23.0], [0.0, 8.11, 23.01], [2.04, 4.41, 23.61], [2.04, 7.97, 24.68], [0.0, 4.26, 25.28], [0.0, 1.3, 25.29], [2.04, 10.51, 25.64], [2.04, 6.71, 27.16], [4.08, 10.32, 27.38], [2.05, 1.78, 27.69], [4.08, 7.95, 28.46], [2.03, 4.31, 28.63], [0.01, 0.34, 28.82], [4.08, 4.32, 30.48], [4.08, 1.7, 31.22], [2.04, 1.8, 32.87], [2.04, 4.7, 32.88], [4.07, 3.76, 56.19], [2.03, 5.6, 56.4], [2.02, 5.75, 53.54], [4.08, 3.56, 53.41], [4.08, 3.62, 50.42], [2.03, 5.68, 50.42], [2.03, 5.68, 47.44], [4.08, 3.62, 47.44], [4.08, 3.62, 44.47], [2.03, 5.68, 44.47], [2.03, 5.68, 41.49], [4.08, 3.62, 41.49], [4.07, 3.68, 38.45], [2.03, 5.62, 38.5], [2.03, 5.86, 35.65], [4.07, 3.54, 35.59], [4.07, 12.01, 56.19], [2.03, 1.47, 56.4], [2.02, 1.62, 53.54], [4.08, 11.8, 53.41], [4.08, 11.87, 50.42], [2.03, 1.56, 50.42], [2.03, 1.56, 47.44], [4.08, 11.87, 47.44], [4.08, 11.87, 44.47], [2.03, 1.56, 44.47], [2.03, 1.56, 41.49], [4.08, 11.87, 41.49], [4.07, 11.96, 38.4], [2.03, 1.5, 38.55], [2.03, 1.66, 35.63], [4.07, 11.82, 35.52], [4.07, 7.88, 56.19], [2.03, 9.72, 56.4], [2.02, 9.87, 53.54], [4.08, 7.68, 53.41], [4.08, 7.75, 50.42], [2.03, 9.81, 50.42], [2.03, 9.81, 47.44], [4.08, 7.75, 47.44], [4.08, 7.75, 44.47], [2.03, 9.81, 44.47], [2.03, 9.81, 41.49], [4.08, 7.75, 41.49], [4.06, 7.81, 38.38], [2.03, 9.75, 38.48], [2.03, 9.97, 35.7], [4.07, 7.68, 35.45]], "relaxed_positions_A": [[4.08, 11.02, 7.96], [4.08, 8.15, 7.6], [2.04, 7.89, 9.22], [2.04, 10.44, 10.27], [2.05, 6.51, 11.64], [4.08, 10.43, 12.1], [2.05, 1.74, 12.12], [0.01, 7.88, 12.88], [2.04, 4.15, 13.17], [0.01, 0.52, 13.42], [0.0, 4.32, 14.92], [2.04, 7.49, 15.28], [2.04, 10.44, 15.29], [0.0, 1.78, 15.89], [0.0, 10.59, 16.96], [2.04, 1.93, 17.56], [2.04, 4.88, 17.56], [0.0, 8.05, 17.92], [0.0, 12.06, 19.31], [2.04, 8.18, 19.68], [0.0, 4.46, 19.95], [2.04, 10.65, 20.62], [0.0, 1.99, 20.89], [2.04, 5.87, 21.25], [2.04, 1.87, 22.65], [0.0, 11.07, 23.0], [0.0, 8.11, 23.01], [2.04, 4.41, 23.61], [2.04, 7.97, 24.68], [0.0, 4.26, 25.28], [0.0, 1.3, 25.29], [2.04, 10.51, 25.64], [2.04, 6.73, 27.18], [4.08, 10.34, 27.37], [2.04, 1.81, 27.67], [4.08, 7.98, 28.48], [2.04, 4.33, 28.63], [-0.0, 0.37, 28.81], [4.08, 4.31, 30.44], [4.08, 1.7, 31.22], [2.04, 1.8, 32.86], [2.04, 4.7, 32.94], [4.07, 3.77, 56.21], [2.03, 5.6, 56.42], [2.02, 5.75, 53.55], [4.08, 3.56, 53.43], [4.08, 3.63, 50.43], [2.03, 5.69, 50.43], [2.03, 5.69, 47.46], [4.08, 3.63, 47.46], [4.08, 3.63, 44.48], [2.03, 5.69, 44.48], [2.03, 5.69, 41.51], [4.08, 3.63, 41.51], [4.07, 3.67, 38.46], [2.03, 5.7, 38.53], [2.03, 5.85, 35.76], [4.08, 3.66, 35.6], [4.07, 12.01, 56.21], [2.03, 1.48, 56.42], [2.02, 1.63, 53.55], [4.08, 11.81, 53.43], [4.08, 11.87, 50.43], [2.03, 1.56, 50.43], [2.03, 1.56, 47.46], [4.08, 11.87, 47.46], [4.08, 11.87, 44.48], [2.03, 1.56, 44.48], [2.03, 1.56, 41.51], [4.08, 11.87, 41.51], [4.07, 11.95, 38.38], [2.03, 1.58, 38.56], [2.03, 1.64, 35.71], [4.08, 11.91, 35.53], [4.07, 7.89, 56.21], [2.03, 9.72, 56.42], [2.02, 9.87, 53.55], [4.08, 7.68, 53.43], [4.08, 7.75, 50.43], [2.03, 9.81, 50.43], [2.03, 9.81, 47.46], [4.08, 7.75, 47.46], [4.08, 7.75, 44.48], [2.03, 9.81, 44.48], [2.03, 9.81, 41.51], [4.08, 7.75, 41.51], [4.07, 7.8, 38.38], [2.03, 9.83, 38.52], [2.03, 9.94, 35.79], [4.08, 7.8, 35.51]], "largest_force_eV_per_A": 0.074}, "notes_on_the_results": {"warnings": ["In r²SCAN's narrower gaps the two crystals' bands overlap, so charge that passes between them may make the offsets too small."]}, "run_times": ["structure search with the learned potential PET-MAD and D3 (90 atoms): 179 s on 16 vCPUs (AMD EPYC).", "r²SCAN+rVV10 potentials and edges of a bulk crystal in our DFT code, 2 runs (2 to 28 atoms): 3 to 11 s each on 16 vCPUs (AMD EPYC).", "HSE06 band edges of a bulk crystal in our DFT code (28 atoms): 13 s on 60 vCPUs (AMD EPYC).", "HSE06 band edges of a bulk crystal in our DFT code (2 atoms): 5 s on 16 vCPUs (AMD EPYC).", "r²SCAN+rVV10 relaxation of a slab in our DFT code, 3 runs (42 to 90 atoms): 56 to 461 s each on 16 vCPUs (AMD EPYC, Intel Xeon).", "r²SCAN+rVV10 single point of a slab in our DFT code, 3 runs (42 to 90 atoms): 30 to 242 s each on 16 vCPUs (AMD EPYC, Intel Xeon)."]}